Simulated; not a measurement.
{"series": "Ordered monolayers: R = biphenyl-4-yl; bare Pt(111); 5.00 molecules per nm²", "what_changes": "the head", "about": "These values are gathered from the members' own records, and the series may have further members that aren't given here. A pair of members is compared in the methods that have both. The methods disagree on it if two put it in opposite orders, each by more than any stated margin, and it's otherwise too close to tell if one is within that margin. Signs are counted likewise. A percentage is null where the mean size is within the margin. Agreement between methods doesn't show that they're right.", "quantities": [{"quantity": "the energy of the equation, per molecule, in eV", "methods_and_checks": ["Plane-wave PAW DFT in VASP 6.6.1, at 0 K with no vibrations. rev-vdW-DF2 relaxed the structures, and r²SCAN+rVV10, optB88-vdW and BEEF-vdW are single points on those. These calculations missed our marks against measured monolayers, as their changes of work function are off by 69 to 87%, mostly too negative, and their energies are unchecked. A second, harder search of 55 random layers found a packing over 0.1 eV lower for 3 of them, by up to 0.3 eV (16%). It moved their changes of work function, which depend strongly on the packing, by about 0.14 eV (12%) on average, and by up to 1.6 eV."], "members": [{"member": "R–COOH → RCOO* + ½ H₂", "rev-vdW-DF2": -0.89, "r²SCAN+rVV10": -1.11, "optB88-vdW": -1.24, "BEEF-vdW": -0.22}, {"member": "R–PO(OH)₂ → RPO₃H* + ½ H₂", "note": "One of the face's Pt has moved by 1.2 Å under the layer, and the values include that change of the face.", "rev-vdW-DF2": -1.39, "r²SCAN+rVV10": -1.71, "optB88-vdW": -1.82, "BEEF-vdW": -0.48}, {"member": "R–SH → RS* + ½ H₂", "note": "This layer is overcrowded: in rev-vdW-DF2 that of 4.28 per nm², at -2.00 eV a molecule, is lower even per area.", "rev-vdW-DF2": -1.68, "r²SCAN+rVV10": -1.91, "optB88-vdW": -1.86, "BEEF-vdW": -0.84}], "agreement": {"margin": 0.1, "all methods": {"on_each_member's_sign": {"agree": 3, "disagree": 0}, "on_each_pair's_order": {"agree": 2, "disagree": 0, "too_close_to_tell": 1}}, "r²SCAN+rVV10 against rev-vdW-DF2": {"on_each_member's_sign": {"agree": 3, "disagree": 0}, "on_each_pair's_order": {"agree": 3, "disagree": 0}, "mean_difference": -0.257, "mean_absolute_difference_as_percent_of_the_mean_size": 19.4, "mean_absolute_difference_in_changes_between_members_as_percent_of_their_mean_size": 12.7}, "optB88-vdW against rev-vdW-DF2": {"on_each_member's_sign": {"agree": 3, "disagree": 0}, "on_each_pair's_order": {"agree": 2, "disagree": 0, "too_close_to_tell": 1}, "mean_difference": -0.32, "mean_absolute_difference_as_percent_of_the_mean_size": 24.2, "mean_absolute_difference_in_changes_between_members_as_percent_of_their_mean_size": 31.6}, "BEEF-vdW against rev-vdW-DF2": {"on_each_member's_sign": {"agree": 3, "disagree": 0}, "on_each_pair's_order": {"agree": 3, "disagree": 0}, "mean_difference": 0.807, "mean_absolute_difference_as_percent_of_the_mean_size": 61.1, "mean_absolute_difference_in_changes_between_members_as_percent_of_their_mean_size": 30.4}}}, {"quantity": "the change of work function, in eV", "methods_and_checks": ["Plane-wave PAW DFT in VASP 6.6.1, at 0 K with no vibrations. rev-vdW-DF2 relaxed the structures, and r²SCAN+rVV10, optB88-vdW and BEEF-vdW are single points on those. These calculations missed our marks against measured monolayers, as their changes of work function are off by 69 to 87%, mostly too negative, and their energies are unchecked. A second, harder search of 55 random layers found a packing over 0.1 eV lower for 3 of them, by up to 0.3 eV (16%). It moved their changes of work function, which depend strongly on the packing, by about 0.14 eV (12%) on average, and by up to 1.6 eV."], "members": [{"member": "R–COOH → RCOO* + ½ H₂", "rev-vdW-DF2": -2.41, "r²SCAN+rVV10": -2.43, "optB88-vdW": -2.38, "BEEF-vdW": -2.26}, {"member": "R–PO(OH)₂ → RPO₃H* + ½ H₂", "note": "One of the face's Pt has moved by 1.2 Å under the layer, and the values include that change of the face.", "rev-vdW-DF2": -2.75, "r²SCAN+rVV10": -2.71, "optB88-vdW": -2.71, "BEEF-vdW": -2.54}, {"member": "R–SH → RS* + ½ H₂", "note": "This layer is overcrowded: in rev-vdW-DF2 that of 4.28 per nm², at -2.00 eV a molecule, is lower even per area.", "rev-vdW-DF2": -2.6, "r²SCAN+rVV10": -2.61, "optB88-vdW": -2.55, "BEEF-vdW": -2.43}], "agreement": {"margin": 0.3, "all methods": {"on_each_member's_sign": {"agree": 3, "disagree": 0}, "on_each_pair's_order": {"agree": 0, "disagree": 0, "too_close_to_tell": 3}}, "r²SCAN+rVV10 against rev-vdW-DF2": {"on_each_member's_sign": {"agree": 3, "disagree": 0}, "on_each_pair's_order": {"agree": 0, "disagree": 0, "too_close_to_tell": 3}, "mean_difference": 0.00333, "mean_absolute_difference_as_percent_of_the_mean_size": 0.9, "mean_absolute_difference_in_changes_between_members_as_percent_of_their_mean_size": null}, "optB88-vdW against rev-vdW-DF2": {"on_each_member's_sign": {"agree": 3, "disagree": 0}, "on_each_pair's_order": {"agree": 1, "disagree": 0, "too_close_to_tell": 2}, "mean_difference": 0.04, "mean_absolute_difference_as_percent_of_the_mean_size": 1.5, "mean_absolute_difference_in_changes_between_members_as_percent_of_their_mean_size": null}, "BEEF-vdW against rev-vdW-DF2": {"on_each_member's_sign": {"agree": 3, "disagree": 0}, "on_each_pair's_order": {"agree": 0, "disagree": 0, "too_close_to_tell": 3}, "mean_difference": 0.177, "mean_absolute_difference_as_percent_of_the_mean_size": 6.8, "mean_absolute_difference_in_changes_between_members_as_percent_of_their_mean_size": null}}}]}